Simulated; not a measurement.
{"formula": "NbPd6Ag5", "space_group": "Cmmm", "property": "Bader charges", "method": {"name": "r²SCAN, with Bader's analysis of the density", "program": "our DFT code", "known_error": "In our tests on over 100 crystals, our DFT code's and VASP's mean charges of an element differed by 0.01 e in the median, and by about 0.3 e at most, in perchlorates, where our DFT code's match a calculation with all the electrons."}, "notes": ["Sites are numbered by element in the order of the structure's list, and are given only where an element's atoms differ by 0.05 e or more.", "A Bader charge is not an oxidation state: in a salt it's usually smaller, and in an alloy it also counts how the atoms share the space.", "Our own script averages the atoms' charges, and gives any maximum of the density on a bond between two like atoms of a non-metal or metalloid to those atoms.", "Electrons between the atoms, as in an electride, count as an atom's unless the density has a maximum there."], "values": {"mean_charges_e": {"Nb": 1.53, "Pd": -0.29, "Ag": 0.04}, "charges_of_unlike_sites_e": {"Pd1": -0.35, "Pd2": -0.26, "Ag1": 0.09, "Ag2": -0.02, "Ag3": 0.08}, "mean_basin_volumes_Å3": {"Nb": 12.9, "Pd": 16.7, "Ag": 15.8}}, "structure": {"cell": {"a": 4.094, "b": 12.283, "c": 7.638}, "sites": [["Nb", "2a", 0, 0, 0], ["Pd", "4l", 0, 0.5, 0.234], ["Pd", "8n", 0, 0.1613, 0.2435], ["Ag", "2d", 0, 0, 0.5], ["Ag", "4i", 0, 0.3296, 0], ["Ag", "4j", 0, 0.3342, 0.5]], "relaxed_in": "r²SCAN", "starting_structure": "a guess, made by putting other elements into a known structure and scaling its cell"}, "ground_state": {"method": "r²SCAN", "program": "our DFT code", "energy_above_hull_meV_per_atom": 54, "magnetic_order": "none"}, "run_times": {"this_property": ["Our DFT code, r²SCAN single point with Bader charges (12 atoms, 480 k-points): 20 s on 16 vCPUs (Intel Xeon)."]}}